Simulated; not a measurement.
{"series": "Adsorption of SiH2(NEt2)2 on the hydroxylated (100) faces of Si and Ge", "what_changes": "the share of Ge", "about": "These values are gathered from the members' own records, and the series may have further members that aren't given here. A pair of members is compared in the methods that have both. The methods disagree on it if two put it in opposite orders, each by more than any stated margin, and it's otherwise too close to tell if one is within that margin. Signs are counted likewise. A percentage is null where the mean size is within the margin. Agreement between methods doesn't show that they're right.", "quantities": [{"quantity": "adsorption energy, in eV", "methods_and_checks": ["Plane-wave PAW DFT, with one adsorbate in a periodic slab's cell. A learned potential proposed the poses, r²SCAN+rVV10 relaxed the best, and the other functionals took its lowest structure, which they relaxed again on metals and left as it was elsewhere, so another form may be lower in them. Each value is for the lowest structure found in which the adsorbate stays whole, counted from the clean slab and the free adsorbate, and is negative for binding. A member that reacted in every start, or in effect in its lowest structure, is missing. Reactions weren't searched for and no barrier was calculated, so a member with no remark on a lower product may be only metastable too. Members can also differ in their cell, as each one's coverage shows, and unlike surfaces in their slab's thickness and in how fully they're ended."], "members": [{"member": "Si(100)-(2×1), with one OH and one H on each dimer, and every OH on the same side of the row", "note": "0.4 per nm²; hydrogen-bonded; counted from a metastable form of the clean slab; its class is unchecked against measurements", "r²SCAN+rVV10": -0.8, "rev-vdW-DF2": -0.75, "RPBE-D3": -0.74, "HSE06-D3": -0.82, "ωB97M-V": -0.84}, {"member": "Si₀.₅Ge₀.₅(100), with OH on each dimer's Si and H on its Ge, on alternate sides of the row", "note": "0.4 per nm²; hydrogen-bonded; its class is unchecked against measurements", "r²SCAN+rVV10": -0.87, "rev-vdW-DF2": -0.79, "RPBE-D3": -0.81, "HSE06-D3": -0.92, "ωB97M-V": -0.9}, {"member": "Ge(100)-(2×1), with one OH and one H on each dimer, and every OH on the same side of the row", "note": "0.4 per nm²; hydrogen-bonded; the search also met a lower product of a reaction, at -1.85 eV in r²SCAN+rVV10; its class is unchecked against measurements", "r²SCAN+rVV10": -0.85, "rev-vdW-DF2": -0.8, "RPBE-D3": -0.75, "HSE06-D3": -0.9, "ωB97M-V": -0.87}], "agreement": {"margin": 0.05, "all methods": {"on_each_member's_sign": {"agree": 3, "disagree": 0}, "on_each_pair's_order": {"agree": 0, "disagree": 0, "too_close_to_tell": 3}}, "rev-vdW-DF2 against r²SCAN+rVV10": {"on_each_member's_sign": {"agree": 3, "disagree": 0}, "on_each_pair's_order": {"agree": 0, "disagree": 0, "too_close_to_tell": 3}, "mean_difference": 0.06, "mean_absolute_difference_as_percent_of_the_mean_size": 7.1, "mean_absolute_difference_in_changes_between_members_as_percent_of_their_mean_size": null}, "RPBE-D3 against r²SCAN+rVV10": {"on_each_member's_sign": {"agree": 3, "disagree": 0}, "on_each_pair's_order": {"agree": 1, "disagree": 0, "too_close_to_tell": 2}, "mean_difference": 0.0733, "mean_absolute_difference_as_percent_of_the_mean_size": 8.7, "mean_absolute_difference_in_changes_between_members_as_percent_of_their_mean_size": null}, "HSE06-D3 against r²SCAN+rVV10": {"on_each_member's_sign": {"agree": 3, "disagree": 0}, "on_each_pair's_order": {"agree": 1, "disagree": 0, "too_close_to_tell": 2}, "mean_difference": -0.04, "mean_absolute_difference_as_percent_of_the_mean_size": 4.8, "mean_absolute_difference_in_changes_between_members_as_percent_of_their_mean_size": null}, "ωB97M-V against r²SCAN+rVV10": {"on_each_member's_sign": {"agree": 3, "disagree": 0}, "on_each_pair's_order": {"agree": 1, "disagree": 0, "too_close_to_tell": 2}, "mean_difference": -0.03, "mean_absolute_difference_as_percent_of_the_mean_size": 3.6, "mean_absolute_difference_in_changes_between_members_as_percent_of_their_mean_size": null}}}]}